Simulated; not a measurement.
{"subject": "Diffusion of O as an interstitial along the coincidence interface of Al3Sc(111) with N-terminated wurtzite AlN(000-1)", "series": ["Interstitials diffusing along the coincidence interface of Al3Sc(111) with N-terminated wurtzite AlN(000-1), in which the moving element changes", "Diffusion of O as an interstitial along interfaces of Al3Sc (L12), in which the liner or cap changes"], "method": "Plane-wave PAW r²SCAN, at a cutoff of 540 eV, with no spin–orbit coupling, zero-point energy, tunnelling or entropy. The periodic cell has 212 sites and one defect, 11.6 Å from its images. Its size is fixed, as are the atoms at its second interface, 16.5 Å away through the Al3Sc and 10.2 Å on the other side. The perfect crystal's cell has 108 sites, and meshes that are about as dense. A learned potential proposed the defect's forms and the hops between them, some of several atoms at once, from 4.5 Å into the Al3Sc, where heights are negative, to 1.0 Å beyond the interface. The guest wasn't tried on the sites of the AlN or inside that, where it may lie lower. An optimiser of ours then relaxed on r²SCAN's forces the forms that might be lowest, and the forms and saddles of the lowest routes, aiming at 0.03 eV/Å, on 4 k-points and with a Gaussian smearing of 0.25 eV. Those runs had no spin. Hops in which atoms pass from site to site in a ring round the cell, or that take an antisite about half its width from the rest of the defect, were left out. Each relaxed hop was traced from end to end, in steps that move no atom by more than about 1 Å, so a short one may have no points but its ends and its top. No frequencies were calculated. Each energy is a single point on 20 k-points, with a search for lower electronic states, extrapolated from a smearing of 0.15 eV. There the program solves a few k-points and interpolates to the rest, and the search's trials take a coarser mesh. The other methods are such single points on r²SCAN's deciding structures, on 20 k-points, scaled to their own volume of Al3Sc: PBEsol (510 eV, lengths × 0.9961) and RPBE (510 eV, lengths × 1.0128). Lengths, charges and moments are r²SCAN's. A route is a chain of hops that carries O on without end, at least partly along the named direction, and its migration barrier is its highest point over that defect's lowest form. Each migration barrier counts from the lowest state in its own cell, so where the interface binds the mover it can have a higher one than the crystal and still carry more.", "known_errors": "In random cases without a gap, a second search, twice as hard and on another potential, changed the easiest direction's value by 0.03 eV on average (2% of the mean value), and by over 0.1 eV in 4 of 32, and the other direction's by 0.02 eV on average (1% of the mean value), and by over 0.1 eV in 3 of 32. In tests, mostly of metals' grain boundaries, a new search in a cell of about twice the area changed the easiest direction's value by 0.15 eV on average (8% of the mean value), and by over 0.1 eV in 7 of 12, and the other direction's by 0.13 eV on average (6% of the mean value), and by over 0.1 eV in 3 of 11. One ordered boundary or interface at 0 K isn't a real one, which is more disordered and has many routes.", "lab_check": "This sort missed its lab check, of activation energies along wires' interfaces. Differences between liners or caps were off by 0.39 eV, or 128% of their measured size. Real liners and caps are often amorphous, and ours are crystals.", "clean_interface": {"method": "r²SCAN", "surface_cells_of_wire_and_partner": [4, 13], "angle_between_their_shortest_lattice_vectors_deg": 13.9, "wire_strain_percent": 0, "partner_principal_strains_percent": [3.2, 3.2], "wire_thickness_A": 16.5, "partner_thickness_A": 10.2, "wire_atoms_in_a_full_layer": 16, "wire_atoms_added_at_the_interface": 12, "wires_outer_layers": [{"atoms": 13, "spacing_from_the_partners_first_layer_A": 1.99}], "pairs_across_the_interface": {"Al-Al": {"shortest_A": 2.93}, "Al-N": {"shortest_A": 1.93, "within_2.3_A": {"pairs_per_nm2": 7.8, "mean_A": 1.95}}, "Sc-Al": {"shortest_A": 3.04, "within_3.49_A": {"pairs_per_nm2": 10.4, "mean_A": 3.22}}, "Sc-N": {"shortest_A": 2.09, "within_2.89_A": {"pairs_per_nm2": 3.5, "mean_A": 2.11}}}, "work_of_separation_J_m2": 3.52, "parted_face": "The faces keep the interface's own arrangement or number of atoms, so they aren't both perfect.", "work_of_adhesion_against_a_perfect_face_J_m2": 3.15, "work_of_parting_one_layer_within_the_wire_J_m2": 1.97, "found_by": "learned potentials' searches over translations and the number of the wire's formula units, with the lowest forms relaxed in r²SCAN. The orientation and termination were chosen, and the interface was kept sharp.", "antisites": "Unlike atoms of the wire have changed places beside the clean interface, so some may lie on the other element's sites. Sites here are named by their atoms in the clean cell. So a guest or vacancy in such an atom's place is really on the other sublattice, and its binding includes that antisite's removal, while the other element in its place restores the crystal's order."}, "in_the_perfect_crystal": [{"defect": "O as an interstitial", "searched": {"PET-MAD": {"starts": 25, "forms": 2, "paths": 33}, "r²SCAN": {"forms": 2, "paths": 3, "further_tops_looked_at": 2}}, "forms": [{"form": "A", "O": {"neighbours_A": {"Al": [1.82, 1.82, 1.82], "Sc": [2.12]}, "next_atom_beyond_those_A": 3.19, "Voronoi_volume_A3": 10.5, "Bader_charge_e": -1.87}, "over_the_lowest_form_eV": {"r²SCAN": 0.0}}, {"form": "B", "O": {"neighbours_A": {"Al": [1.76, 1.76], "Sc": [2.21, 2.21]}, "next_atom_beyond_those_A": 2.9, "Voronoi_volume_A3": 10.5, "Bader_charge_e": -1.8}, "over_the_lowest_form_eV": {"r²SCAN": 0.34}}], "main_hops": [{"hop": 1, "between_forms": ["A", "B"], "atoms_that_move_A": [["O", 1.13]], "O_at_the_top": {"neighbours_A": {"Al": [1.76, 1.76]}, "next_atom_beyond_those_A": 2.16, "Voronoi_volume_A3": 10.7, "Bader_charge_e": -1.82}, "top_over_its_two_ends_eV": {"r²SCAN": [0.46, 0.12]}, "top_over_the_lowest_form_eV": {"r²SCAN": 0.46}}, {"hop": 2, "between_forms": ["A", "B"], "atoms_that_move_A": [["O", 2.09]], "O_at_the_top": {"neighbours_A": {"Al": [1.82, 2.06, 2.07], "Sc": [2.18, 2.18]}, "next_atom_beyond_those_A": 2.62, "Voronoi_volume_A3": 9.7, "Bader_charge_e": -1.87}, "top_over_its_two_ends_eV": {"r²SCAN": [0.59, 0.25]}, "top_over_the_lowest_form_eV": {"r²SCAN": 0.59}}], "lowest_route_in_any_direction": {"hops_in_a_repeat": 4, "repeat_A": 4.09, "highest_hop": 2, "migration_barrier_eV": {"r²SCAN": 0.59, "PBEsol": 0.43, "RPBE": 0.52}}}], "at_the_interface": [{"defect": "O as an interstitial", "searched": {"PET-MAD": {"starts": 224, "forms": 55, "paths": 382}, "r²SCAN": {"forms": 15, "paths": 9, "further_tops_looked_at": 13}}, "forms": [{"form": "A", "O": {"height_A": -1.2, "neighbours_A": {"Al": [1.84, 1.86], "Sc": [2.11, 2.16]}, "next_atom_beyond_those_A": 2.79, "Voronoi_volume_A3": 11.7, "Bader_charge_e": -1.7}, "over_the_lowest_form_eV": {"r²SCAN": 0.0}}, {"form": "B", "O": {"height_A": -1.19, "neighbours_A": {"Al": [1.84, 1.86], "Sc": [2.12, 2.16]}, "next_atom_beyond_those_A": 2.8, "Voronoi_volume_A3": 11.7, "Bader_charge_e": -1.7}, "over_the_lowest_form_eV": {"r²SCAN": 0.02}}, {"form": "C", "O": {"height_A": -0.66, "neighbours_A": {"Al": [1.86, 1.86, 1.86, 2.05]}, "next_atom_beyond_those_A": 2.57, "Voronoi_volume_A3": 10.4}, "over_the_lowest_form_eV": {"r²SCAN": 0.02}}, {"form": "D", "O": {"height_A": -1.51, "neighbours_A": {"Al": [1.83, 1.95], "Sc": [2.1, 2.15]}, "next_atom_beyond_those_A": 2.87, "Voronoi_volume_A3": 12.0, "Bader_charge_e": -1.74}, "over_the_lowest_form_eV": {"r²SCAN": 0.13}}, {"form": "E", "O": {"height_A": -1.54, "neighbours_A": {"Al": [1.87, 1.94], "Sc": [2.04, 2.21]}, "next_atom_beyond_those_A": 2.99, "Voronoi_volume_A3": 12.3}, "over_the_lowest_form_eV": {"r²SCAN": 0.15}}, {"form": "F", "O": {"height_A": -1.25, "neighbours_A": {"Al": [1.89, 1.89, 1.94, 1.99]}, "next_atom_beyond_those_A": 2.86, "Voronoi_volume_A3": 11.1, "Bader_charge_e": -1.93}, "over_the_lowest_form_eV": {"r²SCAN": 0.32}}, {"form": "G", "O": {"height_A": -1.26, "neighbours_A": {"Al": [1.89, 1.89, 1.94, 1.98]}, "next_atom_beyond_those_A": 2.86, "Voronoi_volume_A3": 11.1, "Bader_charge_e": -1.92}, "over_the_lowest_form_eV": {"r²SCAN": 0.34}}, {"form": "H", "O": {"height_A": -2.34, "neighbours_A": {"Al": [1.89, 1.92], "Sc": [2.12, 2.12]}, "next_atom_beyond_those_A": 3.25, "Voronoi_volume_A3": 13.3, "Bader_charge_e": -1.73}, "over_the_lowest_form_eV": {"r²SCAN": 0.64}}], "main_hops": [{"hop": 1, "between_forms": ["E", "H"], "atoms_that_move_A": [["O", 1.52]], "O_at_the_top": {"height_A": -2.18, "neighbours_A": {"Al": [1.84, 2.37], "Sc": [2.02, 2.04]}, "next_atom_beyond_those_A": 3.08, "Voronoi_volume_A3": 14.0, "Bader_charge_e": -1.63}, "top_over_its_two_ends_eV": {"r²SCAN": [0.68, 0.18]}, "top_over_the_lowest_form_eV": {"r²SCAN": 0.82}}, {"hop": 2, "between_forms": ["H", "D"], "atoms_that_move_A": [["O", 1.33]], "O_at_the_top": {"height_A": -1.96, "neighbours_A": {"Al": [1.88], "Sc": [2.04, 2.04]}, "next_atom_beyond_those_A": 2.49, "Voronoi_volume_A3": 13.8, "Bader_charge_e": -1.6}, "top_over_its_two_ends_eV": {"r²SCAN": [0.24, 0.74]}, "top_over_the_lowest_form_eV": {"r²SCAN": 0.88}}, {"hop": 3, "between_forms": ["C", "F"], "atoms_that_move_A": [["O", 1.92]], "O_at_the_top": {"height_A": -1.15, "neighbours_A": {"Al": [1.79, 1.81, 2.03]}, "next_atom_beyond_those_A": 2.7, "Voronoi_volume_A3": 11.6}, "top_over_its_two_ends_eV": {"r²SCAN": [1.04, 0.73]}, "top_over_the_lowest_form_eV": {"r²SCAN": 1.06}}, {"hop": 4, "between_forms": ["G", "C"], "atoms_that_move_A": [["O", 1.94]], "O_at_the_top": {"height_A": -1.16, "neighbours_A": {"Al": [1.79, 1.8, 2.03]}, "next_atom_beyond_those_A": 2.71, "Voronoi_volume_A3": 11.6}, "top_over_its_two_ends_eV": {"r²SCAN": [0.75, 1.07]}, "top_over_the_lowest_form_eV": {"r²SCAN": 1.09}}], "lowest_route_along_[10-1]": {"hops_in_a_repeat": 9, "repeat_A": {"[10-1]": 5.78, "[-12-1]": 10.01}, "highest_hop": 4, "migration_barrier_eV": {"r²SCAN": 1.09, "PBEsol": 0.95, "RPBE": 0.93}}, "lowest_route_along_[-12-1]": {"hops_in_a_repeat": 9, "repeat_A": {"[10-1]": 5.78, "[-12-1]": 10.01}, "highest_hop": 4, "migration_barrier_eV": {"r²SCAN": 1.09, "PBEsol": 0.95, "RPBE": 0.93}}}], "result": {"in the perfect crystal": {"migration_barrier_eV": {"r²SCAN": 0.59, "PBEsol": 0.43, "RPBE": 0.52}}, "along [10-1]": {"migration_barrier_eV": {"r²SCAN": 1.09, "PBEsol": 0.95, "RPBE": 0.93}}, "along [-12-1]": {"migration_barrier_eV": {"r²SCAN": 1.09, "PBEsol": 0.95, "RPBE": 0.93}}, "segregation_energy_eV_negative_if_bound": {"r²SCAN": -1.9, "PBEsol": -1.75, "RPBE": -1.64}, "easiest_top_over_the_lowest_state_in_the_perfect_crystal_eV": {"r²SCAN": -0.81, "PBEsol": -0.8, "RPBE": -0.72}, "easiest_direction_less_the_perfect_crystal_eV": {"r²SCAN": 0.5, "PBEsol": 0.52, "RPBE": 0.41}, "agreement": "The methods agree on the sign. In r²SCAN, PBEsol and RPBE the migration barrier is higher along the interface. They span 0.11 eV, or 21% of the largest.", "with_the_segregation_energy_counted": {"about": "That difference plus the segregation energy is the change in the activation energy of the flux that this defect carries, while it's dilute and in equilibrium with the perfect crystal. A strongly bound one soon fills its sites, and then gains less. Another defect may carry more.", "easiest_direction_less_the_perfect_crystal_eV": {"r²SCAN": -1.4, "PBEsol": -1.23, "RPBE": -1.24}, "agreement": "The methods agree on the sign. In r²SCAN, PBEsol and RPBE that flux has a lower activation energy along the interface. They span 0.17 eV, or 12% of the largest."}, "log10_rates": {"about": "The common logarithm of (kT/h) exp(−E/kT), per second, with that migration barrier as E. The prefactor is assumed, and entropies and correlation are left out, so it may be off by a few powers of ten. It's for a defect that is already there.", "at_100_C": {"easiest direction": {"r²SCAN": -1.8, "PBEsol": 0.1, "RPBE": 0.3, "spread": 2.1}, "perfect crystal": {"r²SCAN": 4.9, "PBEsol": 7.1, "RPBE": 5.9, "spread": 2.2}}, "at_400_C": {"easiest direction": {"r²SCAN": 5.0, "PBEsol": 6.0, "RPBE": 6.2, "spread": 1.2}, "perfect crystal": {"r²SCAN": 8.7, "PBEsol": 9.9, "RPBE": 9.3, "spread": 1.2}}}}, "structures": {"of": "O as an interstitial, at the interface, relaxed in r²SCAN", "cell_A": [[11.5584, 0.0, 0.0], [-5.7792, 10.0099, 0.0], [0.4357, -1.8215, 26.6868]], "interface_at_z_A": 13.34, "symbols": "Sc Al Al Al Sc Al Al Al Sc Al Al Al Sc Al Al Al N N N N N N N N N N N N N Al Al Al Al Al Al Al Al Al Al Al Al Al Sc Al Al Al Sc Al Al Al Sc Al Al Al Sc Al Al Al Sc Al Al Al Sc Al Al Al Sc Al Al Al Sc Al Al Al Sc Al Al Al Sc Al Al Al Sc Al Al Al Sc Al Al Al Sc Al Al Al Sc Al Al Al Sc Al Al Al Sc Al Al Al Al Al Al Al Al Al Al Al Al Al Al Al Sc Sc Sc Sc N N N N N N N N N N N N N Al Al Al Al Al Al Al Al Al Al Al Al Al N N N N N N N N N N N N N Al Al Al Al Al Al Al Al Al Al Al Al Al N N N N N N N N N N N N N Al Al Al Al Al Al Al Al Al Al Al Al Al Al Al Al Al Al Al Sc Sc Sc Al Al Al O", "lowest_form_A": [[6.59, 7.03, 24.88], [2.22, -0.42, 24.78], [-2.12, 7.07, 24.79], [10.94, -0.4, 24.85], [9.44, 2.07, 24.97], [-0.71, 4.6, 24.86], [0.74, 2.11, 24.89], [7.99, 4.53, 24.89], [0.8, 7.12, 24.88], [8.05, -0.42, 24.88], [3.72, 7.06, 24.82], [5.12, -0.43, 24.79], [3.61, 2.07, 24.88], [5.08, 4.54, 24.82], [6.55, 2.02, 24.86], [2.21, 4.63, 24.82], [-2.54, 3.92, 21.59], [6.77, 6.24, 21.71], [5.93, 3.16, 21.63], [4.52, 8.52, 21.63], [3.68, 5.42, 21.63], [2.84, 2.34, 21.71], [8.09, 0.8, 21.59], [1.43, 7.7, 21.7], [0.59, 4.61, 21.64], [-0.29, 1.55, 21.59], [5.02, 0.04, 21.64], [-1.65, 6.96, 21.65], [1.9, -0.73, 21.65], [9.46, 2.09, 21.52], [7.25, 4.42, 22.26], [6.34, 1.36, 22.24], [4.95, 6.73, 22.24], [4.17, 3.67, 22.25], [3.24, 0.52, 22.24], [8.54, -0.99, 22.25], [1.92, 5.88, 22.25], [1.03, 2.83, 22.27], [0.09, -0.24, 22.24], [-0.34, 8.26, 22.24], [-1.17, 5.15, 22.24], [-3.41, 7.49, 22.24], [-2.59, 7.24, 0.58], [-1.12, 9.73, 0.53], [0.32, 7.23, 0.52], [-4.0, 9.74, 0.53], [0.36, 2.25, 0.57], [1.76, 4.75, 0.54], [3.22, 2.21, 0.53], [-1.12, 4.75, 0.57], [3.22, 7.23, 0.57], [4.68, 9.73, 0.52], [6.1, 7.2, 0.53], [1.8, 9.73, 0.54], [6.12, 2.19, 0.57], [7.54, 4.71, 0.57], [9.02, 2.21, 0.57], [4.66, 4.71, 0.52], [0.32, 5.56, 2.91], [1.77, 8.06, 2.92], [3.21, 5.56, 2.92], [-1.13, 8.06, 2.92], [3.21, 0.55, 2.91], [4.66, 3.04, 2.91], [6.1, 0.54, 2.91], [1.77, 3.06, 2.91], [6.09, 5.55, 2.91], [-4.02, 8.06, 2.91], [-2.58, 5.56, 2.94], [4.66, 8.05, 2.91], [9.0, 0.54, 2.91], [-1.12, 3.06, 2.94], [0.33, 0.55, 2.91], [7.55, 3.05, 2.93], [3.19, 3.88, 5.26], [4.64, 6.39, 5.28], [6.09, 3.89, 5.28], [1.76, 6.39, 5.29], [0.32, 8.89, 5.28], [7.55, 1.36, 5.28], [3.2, 8.88, 5.29], [4.65, 1.38, 5.27], [8.98, 3.88, 5.32], [-1.13, 6.39, 5.3], [0.32, 3.9, 5.28], [7.52, 6.38, 5.29], [6.09, 8.88, 5.26], [1.74, 1.38, 5.27], [-2.58, 8.88, 5.28], [10.42, 1.37, 5.29], [6.13, 2.17, 7.62], [7.52, 4.7, 7.68], [8.98, 2.21, 7.69], [4.65, 4.69, 7.61], [3.2, 7.22, 7.67], [10.43, -0.27, 7.65], [6.08, 7.26, 7.67], [7.5, -0.32, 7.68], [0.3, 2.27, 7.64], [1.78, 4.7, 7.67], [3.2, 2.17, 7.63], [-1.14, 4.72, 7.7], [-2.63, 7.18, 7.68], [4.58, -0.29, 7.65], [0.27, 7.21, 7.66], [1.78, -0.25, 7.64], [-1.16, 3.05, 10.1], [0.44, 0.65, 9.86], [7.52, 3.02, 10.1], [-4.12, 8.27, 10.04], [-2.63, 5.54, 10.2], [4.65, 8.13, 10.06], [4.63, 2.82, 9.83], [5.92, 0.38, 10.03], [1.98, 2.98, 10.06], [1.69, 8.0, 10.04], [3.21, 5.5, 9.99], [-1.3, 8.12, 9.92], [8.9, 0.54, 10.08], [6.07, 5.56, 10.02], [3.25, 0.54, 11.97], [0.32, 5.48, 10.08], [9.46, 2.07, 14.4], [7.27, 4.41, 14.37], [6.39, 1.33, 14.31], [5.03, 6.73, 14.39], [4.12, 3.65, 14.35], [3.25, 0.56, 14.15], [8.58, -0.98, 14.4], [1.9, 5.94, 14.37], [1.0, 2.87, 14.3], [0.14, -0.23, 14.4], [-0.29, 8.27, 14.36], [-1.19, 5.16, 14.36], [-3.4, 7.46, 14.25], [-2.53, 3.88, 14.89], [6.81, 6.21, 14.85], [5.91, 3.13, 14.85], [4.58, 8.51, 14.91], [3.68, 5.44, 14.89], [2.8, 2.34, 14.79], [8.14, 0.8, 14.9], [1.48, 7.74, 14.9], [0.59, 4.66, 14.86], [-0.31, 1.56, 14.88], [5.01, 0.07, 14.81], [-1.62, 6.97, 14.84], [1.95, -0.73, 14.8], [-2.53, 3.88, 16.82], [6.81, 6.22, 16.75], [5.91, 3.13, 16.76], [4.57, 8.51, 16.8], [3.69, 5.43, 16.79], [2.8, 2.33, 16.71], [8.13, 0.82, 16.82], [1.46, 7.73, 16.79], [0.59, 4.65, 16.76], [-0.31, 1.58, 16.8], [5.01, 0.06, 16.73], [-1.65, 6.97, 16.75], [1.94, -0.74, 16.72], [9.47, 2.09, 17.35], [7.23, 4.42, 17.28], [6.33, 1.34, 17.29], [5.03, 6.71, 17.31], [4.12, 3.62, 17.28], [3.24, 0.56, 17.29], [8.57, -1.01, 17.31], [1.91, 5.94, 17.31], [1.05, 2.86, 17.29], [0.15, -0.24, 17.27], [-0.32, 8.26, 17.28], [-1.18, 5.18, 17.29], [-3.41, 7.48, 17.3], [9.47, 2.09, 19.34], [7.22, 4.44, 19.19], [6.32, 1.33, 19.18], [5.02, 6.71, 19.21], [4.13, 3.62, 19.19], [3.24, 0.55, 19.2], [8.55, -1.02, 19.2], [1.9, 5.93, 19.21], [1.06, 2.86, 19.19], [0.15, -0.25, 19.18], [-0.32, 8.26, 19.2], [-1.18, 5.19, 19.19], [-3.42, 7.48, 19.21], [-2.56, 4.0, 19.68], [6.78, 6.23, 19.77], [5.91, 3.14, 19.74], [4.56, 8.5, 19.74], [3.68, 5.42, 19.73], [2.83, 2.35, 19.77], [8.05, 0.74, 19.68], [1.44, 7.71, 19.77], [0.59, 4.64, 19.75], [-0.21, 1.54, 19.68], [5.01, 0.04, 19.74], [-1.64, 6.98, 19.74], [1.92, -0.74, 19.75], [2.98, 8.91, 12.45], [7.37, 4.33, 12.45], [4.74, 6.73, 12.48], [-1.28, 4.94, 12.44], [-3.03, 7.5, 12.33], [6.4, 1.59, 12.36], [4.16, 3.92, 12.26], [0.02, 8.4, 12.3], [0.06, -0.45, 12.31], [0.72, 2.71, 12.37], [9.44, 2.15, 12.46], [2.0, 6.16, 12.42], [5.79, 5.26, 12.14]], "top_of_the_easiest_route_A": [[6.59, 7.03, 24.88], [2.22, -0.42, 24.78], [-2.12, 7.07, 24.79], [10.94, -0.4, 24.85], [9.44, 2.07, 24.97], [-0.71, 4.6, 24.86], [0.74, 2.11, 24.89], [7.99, 4.53, 24.89], [0.8, 7.12, 24.88], [8.05, -0.42, 24.88], [3.72, 7.06, 24.82], [5.12, -0.43, 24.79], [3.61, 2.07, 24.88], [5.08, 4.54, 24.82], [6.55, 2.02, 24.86], [2.21, 4.63, 24.82], [-2.54, 3.92, 21.59], [6.77, 6.24, 21.71], [5.93, 3.16, 21.63], [4.52, 8.52, 21.63], [3.68, 5.42, 21.63], [2.84, 2.34, 21.71], [8.09, 0.8, 21.59], [1.43, 7.7, 21.7], [0.59, 4.61, 21.64], [-0.29, 1.55, 21.59], [5.02, 0.04, 21.64], [-1.65, 6.96, 21.65], [1.9, -0.73, 21.65], [9.46, 2.09, 21.52], [7.25, 4.42, 22.26], [6.34, 1.36, 22.24], [4.95, 6.73, 22.24], [4.17, 3.67, 22.25], [3.24, 0.52, 22.24], [8.54, -0.99, 22.25], [1.92, 5.88, 22.25], [1.03, 2.83, 22.27], [0.09, -0.24, 22.24], [-0.34, 8.26, 22.24], [-1.17, 5.15, 22.24], [-3.41, 7.49, 22.24], [-2.59, 7.23, 0.58], [-1.12, 9.72, 0.53], [0.32, 7.23, 0.52], [-4.0, 9.73, 0.54], [0.36, 2.24, 0.57], [1.76, 4.74, 0.54], [3.23, 2.21, 0.53], [-1.12, 4.74, 0.58], [3.22, 7.22, 0.57], [4.68, 9.73, 0.52], [6.1, 7.2, 0.54], [1.8, 9.72, 0.54], [6.12, 2.18, 0.57], [7.54, 4.7, 0.57], [9.02, 2.21, 0.57], [4.66, 4.7, 0.52], [0.33, 5.56, 2.91], [1.77, 8.05, 2.92], [3.21, 5.55, 2.92], [-1.13, 8.05, 2.92], [3.21, 0.54, 2.91], [4.66, 3.03, 2.92], [6.11, 0.53, 2.92], [1.77, 3.05, 2.91], [6.09, 5.54, 2.91], [-4.02, 8.04, 2.92], [-2.57, 5.54, 2.94], [4.66, 8.04, 2.92], [9.0, 0.53, 2.91], [-1.12, 3.05, 2.94], [0.33, 0.54, 2.92], [7.55, 3.04, 2.94], [3.2, 3.87, 5.26], [4.65, 6.37, 5.29], [6.09, 3.87, 5.29], [1.76, 6.37, 5.3], [0.32, 8.87, 5.28], [7.55, 1.35, 5.29], [3.2, 8.86, 5.29], [4.65, 1.36, 5.28], [8.98, 3.87, 5.34], [-1.12, 6.37, 5.3], [0.32, 3.89, 5.29], [7.52, 6.36, 5.29], [6.09, 8.87, 5.27], [1.75, 1.37, 5.27], [-2.58, 8.86, 5.28], [10.42, 1.36, 5.29], [6.12, 2.15, 7.63], [7.52, 4.68, 7.71], [8.98, 2.18, 7.7], [4.66, 4.67, 7.63], [3.2, 7.19, 7.7], [10.42, -0.29, 7.64], [6.09, 7.24, 7.67], [7.5, -0.34, 7.68], [0.31, 2.24, 7.62], [1.79, 4.67, 7.67], [3.22, 2.14, 7.63], [-1.14, 4.69, 7.74], [-2.63, 7.16, 7.66], [4.59, -0.32, 7.66], [0.28, 7.18, 7.67], [1.78, -0.27, 7.64], [-1.1, 2.99, 10.07], [0.42, 0.6, 9.86], [7.44, 2.98, 10.09], [-4.08, 8.24, 10.01], [-2.63, 5.4, 10.36], [4.65, 8.12, 10.06], [4.64, 2.85, 9.86], [5.89, 0.34, 10.02], [1.99, 2.92, 10.02], [1.69, 7.99, 10.06], [3.26, 5.48, 10.04], [-1.31, 8.05, 9.91], [8.86, 0.52, 10.06], [6.08, 5.6, 10.02], [3.24, 0.57, 11.99], [0.4, 5.44, 10.09], [9.46, 2.1, 14.28], [7.22, 4.42, 14.34], [6.38, 1.35, 14.28], [5.03, 6.72, 14.36], [4.1, 3.65, 14.37], [3.25, 0.56, 14.18], [8.59, -0.97, 14.38], [1.91, 5.96, 14.38], [1.01, 2.88, 14.32], [0.14, -0.24, 14.4], [-0.28, 8.29, 14.38], [-1.14, 5.19, 14.4], [-3.4, 7.47, 14.28], [-2.54, 3.91, 14.82], [6.8, 6.22, 14.85], [5.89, 3.14, 14.84], [4.58, 8.5, 14.9], [3.69, 5.44, 14.89], [2.79, 2.33, 14.82], [8.13, 0.83, 14.86], [1.48, 7.75, 14.9], [0.61, 4.66, 14.89], [-0.32, 1.57, 14.85], [5.02, 0.08, 14.82], [-1.61, 6.99, 14.86], [1.95, -0.73, 14.82], [-2.53, 3.89, 16.77], [6.81, 6.22, 16.75], [5.91, 3.13, 16.75], [4.57, 8.5, 16.79], [3.69, 5.44, 16.79], [2.8, 2.33, 16.73], [8.14, 0.83, 16.79], [1.47, 7.74, 16.79], [0.6, 4.65, 16.79], [-0.33, 1.59, 16.78], [5.01, 0.07, 16.73], [-1.65, 6.98, 16.76], [1.94, -0.73, 16.74], [9.46, 2.1, 17.33], [7.23, 4.42, 17.27], [6.34, 1.34, 17.28], [5.03, 6.71, 17.31], [4.12, 3.63, 17.28], [3.25, 0.56, 17.3], [8.57, -0.99, 17.3], [1.91, 5.95, 17.32], [1.04, 2.86, 17.29], [0.15, -0.23, 17.26], [-0.31, 8.27, 17.28], [-1.19, 5.18, 17.27], [-3.42, 7.49, 17.3], [9.46, 2.1, 19.33], [7.23, 4.44, 19.18], [6.32, 1.33, 19.18], [5.02, 6.72, 19.21], [4.13, 3.63, 19.19], [3.24, 0.55, 19.2], [8.55, -1.01, 19.2], [1.9, 5.94, 19.22], [1.06, 2.85, 19.19], [0.14, -0.24, 19.17], [-0.32, 8.26, 19.2], [-1.18, 5.19, 19.18], [-3.43, 7.48, 19.21], [-2.56, 4.0, 19.69], [6.78, 6.23, 19.77], [5.91, 3.14, 19.74], [4.56, 8.51, 19.74], [3.68, 5.42, 19.74], [2.83, 2.35, 19.77], [8.05, 0.74, 19.68], [1.44, 7.71, 19.77], [0.59, 4.64, 19.74], [-0.21, 1.54, 19.68], [5.01, 0.04, 19.74], [-1.64, 6.98, 19.74], [1.91, -0.74, 19.74], [3.0, 8.86, 12.43], [7.14, 4.46, 12.43], [4.78, 6.6, 12.41], [-1.03, 5.26, 12.51], [-3.08, 7.6, 12.36], [6.28, 1.61, 12.33], [3.85, 3.82, 12.29], [-0.04, 8.37, 12.31], [0.12, -0.54, 12.33], [0.79, 2.66, 12.37], [9.65, 1.82, 12.39], [1.96, 6.19, 12.43], [-2.63, 4.53, 12.19]]}, "run_times": ["search for forms and paths on the learned potential PET-MAD (213 atoms): 9,339 s on 16 vCPUs (AMD EPYC).", "r²SCAN relaxations of forms, paths and saddles in the DFT code, 35 runs (109 to 213 atoms): 162 to 2,338 s each on 8 vCPUs (AMD EPYC, AMD EPYC 9755, Intel Xeon).", "search for forms and paths on the learned potential PET-MAD, 11 runs (109 to 213 atoms): 3 to 643 s each on 8 vCPUs (AMD EPYC, Intel Xeon).", "r²SCAN single point, with a search for lower electronic states, in the DFT code, 12 runs (213 atoms): 41 to 49 s each on one H100.", "PBEsol stresses of the perfect crystal, for its lattice, in the DFT code (4 atoms): 5 s on 16 vCPUs (AMD EPYC).", "PBEsol single point, with a search for lower electronic states, in the DFT code, 5 runs (212 to 213 atoms): 23 to 30 s each on one H100.", "RPBE stresses of the perfect crystal, for its lattice, in the DFT code (4 atoms): 5 s on 16 vCPUs (AMD EPYC).", "RPBE single point, with a search for lower electronic states, in the DFT code, 4 runs (213 atoms): 28 to 35 s each on one H100.", "r²SCAN single point, with a search for lower electronic states, in the DFT code (212 atoms): 759 s on 16 vCPUs (AMD EPYC).", "RPBE single point, with a search for lower electronic states, in the DFT code (212 atoms): 393 s on 16 vCPUs (Intel Xeon).", "r²SCAN single point, with a search for lower electronic states, in the DFT code, 5 runs (108 to 109 atoms): 304 to 815 s each on 8 vCPUs (AMD EPYC, Intel Xeon).", "PBEsol single point, with a search for lower electronic states, in the DFT code, 3 runs (108 to 109 atoms): 174 to 299 s each on 8 vCPUs (AMD EPYC, Intel Xeon).", "RPBE single point, with a search for lower electronic states, in the DFT code, 3 runs (108 to 109 atoms): 138 to 322 s each on 8 vCPUs (AMD EPYC, AMD EPYC 9755, Intel Xeon)."]}